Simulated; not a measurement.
{"series": "The size of Cu on a site of Ge in crystals with a gap, at the charge -2", "what_changes": "the host", "about": "These values are gathered from the members' own records, and the series may have further members that aren't given here. A pair of members is compared in the methods that have both. The methods disagree on it if two put it in opposite orders, each by more than any stated margin, and it's otherwise too close to tell if one is within that margin. Signs are counted likewise. A percentage is null where the mean size is within the margin. Agreement between methods doesn't show that they're right.", "quantities": [{"quantity": "the relaxation volume with the Fermi level tied to the valence band's edge, in Å³", "methods_and_checks": ["Plane-wave PAW DFT, from supercells' stresses, with each method on its own lattice. Against measurements, and as a share of their mean size, HSE06 missed the volumes of 12 dopants in Si, Ge, GaAs and diamond by 20% on average, the pressure shifts of 16 levels in Si, Ge, GaAs and InP by 19%, and the traceless dipoles of 6 defects in Si and diamond by 26%, with every clear sign right. Most of those levels' shifts are largely the band's own. No other host was checked, and so no oxide or nitride."], "members": [{"member": "germanium", "note": "This volume may depend on the supercell."}, {"member": "rutile GeO2", "HSE06": 8.5, "DD-r²SCAN": 7.5, "r²SCAN": 8.0}]}]}